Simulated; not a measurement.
{"property": "binding of a point defect to a dislocation", "host": "Rh", "host_structure": "fcc", "dislocation": "1/2⟨110⟩ edge dislocation", "burgers_vector": "1/2⟨110⟩, 2.67 Å long", "line": "⟨112⟩", "glide_plane": "{111}", "defect": "interstitial C", "series": ["Interstitials at the 1/2⟨110⟩ edge dislocation in Rh, by defect", "Interstitial C at the dislocations of Rh, by dislocation", "Interstitial C at the 1/2⟨110⟩ edge dislocation in fcc elements, by host"], "definition": "The defect's energy in the perfect crystal less that at its best place found at the core, each over the same cell without it, so that a positive value means attraction. The defect is defined by the atoms added and removed, and may take any shape.", "cell": "A periodic cell of 744 atoms, 9.3 Å long along the line, has two straight dislocations of opposite sign. Each lies 24 Å from the nearest other, and the cell was strained to cancel its mean normal stresses across the line, which leaves shear stresses of up to 1.4 GPa. Like dislocations repeat every 42 Å on a glide plane, which makes a split or spread core narrower than a lone one. One dislocation takes the defect.", "method": "Plane-wave PAW DFT in our DFT code, at 0 K, with no vibrations or spin–orbit coupling. Every run has a cutoff of 330 eV (the middle of its fade, and below the program's default for many elements), with our DFT code's larger frozen core for Rh, and Gaussian smearing of 0.25 eV. PBEsol relaxed the structures, at its own lattice. The values in r²SCAN and RPBE are single points on those, scaled to each one's own volume. Each supercell's energy follows our DFT code's search for lower electronic states, magnetic ones included. The reference is a perfect supercell of 288 atoms with the same length along the line. Forces are under 0.02 eV/Å, with the atoms over 11 Å across the line from the defect held, on a 1×1×2 k-mesh that is shifted by a quarter step. Half-shifted meshes of 2×3×7 and 3×3×7 in the two cells, run from the same moments with no new search, change PBEsol's binding by +0.09 eV, which is added to each method's value. They also decide between places within 0.08 eV.", "search": "At the core the learned potential PET-MAD made 72 relaxations, from unlike hollows and other places and from random leaps. DFT relaxed 4 structures: the lowest of those. The perfect crystal was searched likewise, with 1 in DFT.", "known_errors": "This kind of calculation narrowly missed its check against measurements. r²SCAN gave 9 of 13 bindings within a factor of 1.5 (median error 18%), while H in Al, N in Fe, O in Ta and Ag in Al were 36 to 70% too weak. Differences between like cases had 13 of 16 signs right, but a median error of 53%, where 50% was allowed. That covers only the hosts Al, Fe, Ni, Cu, Ag, Ta and W. In a test with embedded-atom potentials, this cell bound a vacancy 16% more strongly in Al and 26% more strongly in Cu than a cell over twice as wide. In 5 DFT repeats, a line at least half as long again changed the binding by 0.015 eV (3%) on average. In 11 random cases, a search twice as wide and from another seed changed none by over 0.03 eV (3%). On nine bindings in Al, Cu, Mo and W, eight of them in smaller cells, r²SCAN in VASP differed by 0.012 eV (2%) on average, and by at most 0.035 eV (9%). On 27 in Al, Nb and Ta it differed by 0.029 eV (4%) on average, and most for Fe, whose moments differed too: by 0.12 eV (14%) in Ta, and by 0.23 eV in Nb, where our DFT code found no binding. In 58 tests of r²SCAN, PBEsol and RPBE on small cells, these settings gave forces within 0.5% of those at 600 eV with the default cores.", "binding_energy_eV": {"PBEsol": 0.75, "r²SCAN": 0.75, "RPBE": 0.63}, "agreement": "All find attraction. They span 0.12 eV, or 17% of their mean size.", "by_place": {"about": "PBEsol's binding at each unlike place that it relaxed, on the relaxations' mesh, plus the finer meshes' change of the best place's binding. So the other rows can be 0.1 eV off.", "columns": ["x from the core's middle (Å)", "y", "the clean site's volume (% over the crystal's)", "nearest atoms", "binding (eV)"], "rows": [[4.5, 2.3, 5.6, "6 Rh at 1.98–2.10 Å", 0.75], [3.0, 4.4, 4.2, "6 Rh at 1.96–2.06 Å", 0.68], [4.6, 0.6, 2.4, "5 Rh at 1.90–2.14 Å", 0.25], [6.1, 0.5, 2.0, "6 Rh at 1.91–2.25 Å", 0.25]]}, "structures_in_PBEsol": {"about": "Of the main states. Atoms are given in Å from the guest, with z along the line, and at the core y normal to {111}. The crystal's nearest neighbours are 2.67 Å apart. An interstitial's clean site is the six nearest atoms of the clean cell. A Löwdin charge depends on its basis, and suits only a comparison of the two places.", "clean_core": {"atoms_unlike_the_crystal's_by_common_neighbour_analysis_in_4.63_ang_of_line": {"hcp": 10, "other": 8}}, "at_the_core": {"ang_from_the_core's_middle": 5.0, "side": "away from the extra half-plane (stretched)", "clean_site's_Voronoi_volume_percent_over_the_crystal's": 5.6, "nearest_atoms": "6 Rh at 1.98–2.10 Å", "host_atoms_that_moved_over_0.3_bonds": 0, "Lowdin_charge_e": -0.6, "moment_added_to_the_cell_muB": 0.0, "atoms": ["C 0.00 0.00 0.00", "Rh -0.01 1.19 1.58", "Rh 0.21 -1.06 -1.66", "Rh -1.49 -1.04 0.91", "Rh -1.49 1.11 -0.84", "Rh 1.63 -0.99 0.73", "Rh 1.47 1.22 -0.88", "Rh -0.08 3.33 -0.12", "Rh 0.76 -3.27 -0.25", "Rh -0.01 -1.00 3.23", "Rh 0.03 1.13 -3.21", "Rh -2.97 -1.04 -1.38", "Rh 2.87 1.28 1.45", "Rh -2.95 1.10 1.56", "Rh 3.04 -0.89 -1.67", "Rh -1.78 -3.27 -0.35", "Rh -0.50 -3.26 2.02"]}, "in_the_perfect_crystal": {"nearest_atoms": "6 Rh at 1.99 Å", "host_atoms_that_moved_over_0.3_bonds": 0, "Lowdin_charge_e": -0.59, "moment_added_to_the_cell_muB": 0.0, "atoms": ["C 0.00 0.00 0.00", "Rh 0.00 1.15 1.62", "Rh 0.00 -1.15 -1.62", "Rh -1.41 -1.15 0.81", "Rh -1.41 1.15 -0.81", "Rh 1.41 -1.15 0.81", "Rh 1.41 1.15 -0.81", "Rh 0.00 -1.11 3.13", "Rh 0.00 1.11 -3.13", "Rh -2.72 -1.11 -1.56", "Rh 2.72 1.11 1.56", "Rh -2.72 1.11 1.56", "Rh 0.00 3.33 0.00", "Rh 0.00 -3.33 0.00", "Rh 2.72 -1.11 -1.56"]}}, "run_times": ["PBEsol relaxation of the host alone in the dipole's cell, with a search for lower electronic states, in our DFT code (744 atoms): 226 s on one H200.", "a search of a defect's sites and shapes, with the learned potential PET-MAD, 2 runs (288 to 744 atoms): 357 to 591 s each on 16 vCPUs (AMD EPYC).", "PBEsol relaxation of the defect in the dipole's cell, with a search for lower electronic states, in our DFT code, 3 runs (745 atoms): 209 to 217 s each on one H200.", "PBEsol relaxation of the defect in the dipole's cell, with a search for lower electronic states, in our DFT code (745 atoms): 223 s on one H100.", "PBEsol single point of the host alone in the dipole's cell, on a finer mesh, in our DFT code (744 atoms): 194 s on one H200.", "PBEsol single point of the defect in the dipole's cell, on a finer mesh, in our DFT code, 2 runs (745 atoms): 186 to 187 s each on one H200.", "r²SCAN single point of the defect in the dipole's cell, with a search for lower electronic states, in our DFT code (745 atoms): 402 s on one H100.", "r²SCAN single point of the host alone in the dipole's cell, with a search for lower electronic states, in our DFT code (744 atoms): 344 s on one H200.", "RPBE single point of the defect in the dipole's cell, with a search for lower electronic states, in our DFT code (745 atoms): 223 s on one H200.", "RPBE single point of the host alone in the dipole's cell, with a search for lower electronic states, in our DFT code (744 atoms): 210 s on one H200.", "PBEsol relaxation of the host alone in the perfect supercell, with a search for lower electronic states, in our DFT code (288 atoms): 783 s on 16 vCPUs (AMD EPYC).", "PBEsol relaxation of the defect in the perfect supercell, with a search for lower electronic states, in our DFT code (289 atoms): 848 s on 16 vCPUs (AMD EPYC).", "PBEsol single point of the host alone in the perfect supercell, on a finer mesh, in our DFT code (288 atoms): 35 s on one H200.", "PBEsol single point of the defect in the perfect supercell, on a finer mesh, in our DFT code (289 atoms): 32 s on one H200.", "r²SCAN single point of the defect in the perfect supercell, with a search for lower electronic states, in our DFT code (289 atoms): 1,465 s on 16 vCPUs (AMD EPYC).", "r²SCAN single point of the host alone in the perfect supercell, with a search for lower electronic states, in our DFT code (288 atoms): 1,391 s on 16 vCPUs (AMD EPYC).", "RPBE single point of the defect in the perfect supercell, with a search for lower electronic states, in our DFT code (289 atoms): 808 s on 16 vCPUs (AMD EPYC).", "RPBE single point of the host alone in the perfect supercell, with a search for lower electronic states, in our DFT code (288 atoms): 789 s on 16 vCPUs (AMD EPYC)."]}